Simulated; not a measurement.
{"reaction": "IrF6 + SiH2I2 → IrF5I + SiH2FI", "what": "Exchange of ligands in the gas: F on Ir changes places with I on the Si of SiH2I2.", "about": "One reaction of two uncharged molecules in the gas. The first is a precursor for atomic layer or chemical vapour deposition, a fragment of one or the product of its earlier exchanges, and the other a co-reactant, etchant, by-product or radical that it may meet. Such reactions run where doses overlap, and are only analogues of those on a surface. The reaction was listed by rule, so the same pair may react faster in another way, and its molecules may never have been made. Each is taken as a monomer, though some, such as BH3 and many of Al's, dimerise. Formulas show which atoms are joined, and no multiple bonds.", "method": {"program": "PySCF 2.15.1, in Gaussian basis sets with density fitting. Elements beyond Kr have scalar-relativistic core potentials, and lighter ones no relativity.", "search": "The learned potential OrbMol-v2 searched each molecule's shapes, conformers and spins. It sought the path from random guesses with the bonds half made, and by drawing the free molecules together, and followed each saddle down on both sides. Isomers of one complex are taken to interconvert freely.", "structures": "The lowest few forms of each molecule and the lowest path's saddles were relaxed in ωB97X-D3(BJ), in def2-TZVP with def2-SVP on C and H. So were that path's intermediates, and the reactants' complex and the deepest one where the potential binds them by over 34 kJ/mol, in one whole spin. That functional also gave the harmonic vibrations (by finite differences), the dipoles, the Mayer bond orders and the Hirshfeld charges, whose free atoms are spherical, spin-restricted Hartree–Fock ones.", "energies": "Single points on those structures in def2-TZVPD, with no counterpoise correction. ωB97M-V is the main method, and each molecule has the spin that is lowest in it. Open shells are unrestricted, and so is a singlet saddle, pair's complex or molecule with a partly filled d shell, where ωB97X-D3(BJ) finds that lower. Those states were tested for stability only in that functional, from which the others start. The d⁰ molecules of Cr, Ru and Os were tested too, unless a doubt says otherwise, but are taken as open shells only where all four functionals prefer that by 8 kJ/mol or more, since exact exchange favours it. Other singlet molecules are restricted and untested. r²SCAN has no exact exchange, and usually puts barriers too low. Spin–orbit coupling is left out, but for the levels of free O, OH and halogen atoms, which are from separate first-order PBE0 runs in our DFT code.", "CCSD(T)": "On restricted Hartree–Fock orbitals with a frozen core, in def2-TZVPP, plus MP2's change on going to def2-QZVPP. It isn't extrapolated to a complete basis. Transition metals' outer s and p shells, and the d shells of Ga to Br and In to I, are correlated in these valence bases with no counterpoise correction, which overbinds their saddles and complexes (by up to 26 kJ/mol, or 39%, in a few tests in MP2).", "thermal_terms": "Ideal gases at 1 bar, of rigid rotors with unscaled harmonic vibrations, each in one conformer. The entropy of modes under about 100 cm⁻¹ is damped by Grimme's formula. All the methods share these terms.", "rates": "Transition-state theory from the free reactants over each saddle, with Eckart's tunnelling. That is in series with their meeting, as hard spheres 5 Å across, and with the products' parting, by detailed balance with such a meeting (or for a single product, with its falling apart at kT/h). They're forward rates, in the limit of high pressure, with any complex in a steady state. An error of 10 kJ/mol changes one eightfold at 300 °C. The shared entropies' error can be tenfold too, and isn't in the spread."}, "known_errors": ["Against measurements on small molecules, ωB97M-V missed three of our five marks. Its reaction enthalpies are off by 7 kJ/mol on average (8%) in 27 cases with no transition metal, which passed, and by 20 (24%) in 14 with one, which missed. Its 16 rates of abstraction are off threefold on average, which passed. Its 12 other rates are off twentyfold, and their changes between like cases by 106%, which missed. The worst are its only two of transition metals: Ti(NMe2)4 with NH3 is ten million times too slow, for no known reason, and Fe(CO)4 with H2, which changes spin, 20,000 times too fast. Its 20 activation energies are off by 7 kJ/mol (42%), which missed. In that order CCSD(T), which lacks that Ti case, is off by 6%, 16%, elevenfold, eightfold and 21%. Four more cases have no calculated rate. Nearly all the rates are of silanes and germanes, and none is of Mo, W, Ru, Rh or Ir, nor of an exchange between centres, a silylation, an addition to an oxo or a transfer of O.", "In 47 random cases with a rate, most of them small, a separate search from other random starts gave one over ten times higher in 1 (2%), by 300,000 times, and over ten times lower in 2.", "DFT refines only the potential's lowest saddle for a stage, unless that fails. "], "molecules": {"IrF6": {"spin": "quartet", "reacting_bonds": ["Ir–F 1.83 Å, order 0.96"], "charges_e": ["Ir +0.87"], "dipole_D": 0.0, "symmetry_number": 24}, "SiH2I2": {"spin": "singlet", "reacting_bonds": ["Si–I 2.41 Å, order 1.18"], "charges_e": ["Si +0.24"], "dipole_D": 0.84, "symmetry_number": 2}, "IrF5I": {"spin": "quartet", "other_spins_over_it_kJ_mol": {"doublet, as one determinant that mixes spins (⟨S²⟩ is 1.76 in ωB97M-V), so the pure spin's gap can be far from this": {"ωB97M-V": 4.7, "PW6B95-D3(BJ)": 22.5, "PBE0-D3(BJ)": 26.6, "r²SCAN-D4": 40.8}}, "reacting_bonds": ["Ir–I 2.56 Å, order 0.92"], "charges_e": ["Ir +0.63"], "dipole_D": 6.34, "symmetry_number": 4}, "SiH2FI": {"spin": "singlet", "reacting_bonds": ["Si–F 1.60 Å, order 1.11"], "charges_e": ["Si +0.39"], "dipole_D": 1.24, "symmetry_number": 1}}, "reaction_enthalpy_at_298_K_kJ_mol": {"ωB97M-V": -130.0, "PW6B95-D3(BJ)": -133.2, "PBE0-D3(BJ)": -118.0, "r²SCAN-D4": -121.8, "CCSD(T)": -130.1, "range": "15.2 kJ/mol, 12% of their mean size", "signs": "agree"}, "of_which_zero_point_kJ_mol": -2.1, "reaction_entropy_at_298_K_J_mol_K": 29.7, "ωB97M-V_reaction_free_energy_at_1_bar_kJ_mol": {"100 °C": -141.0, "200 °C": -143.9, "300 °C": -146.7, "400 °C": -149.6}, "paths": [{"whole_spin": "quartet", "tries": 192, "path": "The lowest found. A lower one may exist.", "stages": [{"no_saddle_in_DFT": "On the potential the free reactants can fall together into an intermediate with no barrier. ωB97X-D3(BJ) single points at 19 places on that approach, from -2 to -81 kJ/mol over those molecules in their lowest spins, rise by 7 kJ/mol, so there may be a barrier of up to about that, but a search from their top found no saddle of this reaction."}, {"saddle_between": "an intermediate that of the reacting bonds has only the old Ir–F and the new Si–F and the products' complex, by descents in DFT", "imaginary_mode_cm-1": "100i", "enthalpy_over_the_free_reactants_at_298_K_kJ_mol": {"ωB97M-V": -76.8, "PW6B95-D3(BJ)": -51.3, "PBE0-D3(BJ)": -21.5, "r²SCAN-D4": 7.0, "range": "83.8 kJ/mol, 214% of their mean size", "signs": "differ"}, "of_which_zero_point_kJ_mol": -0.1, "entropy_at_298_K_J_mol_K": -129.5, "parting": ["Ir–F 2.51 Å, order 0.11", "Si–I 4.72 Å, order 0.00"], "forming": ["Ir–I 3.34 Å, order 0.24", "Si–F 1.64 Å, order 0.89"], "charge_on_the_first_reactants_atoms_e": -0.24, "spin_on_them": 2.07, "structure_Å": "Ir 0.00 0.00 0.00; F 0.98 -1.49 0.64; F 1.53 0.68 -0.74; F 0.12 -1.87 -1.68; F 0.24 0.82 1.62; F -1.56 -0.83 0.46; F -0.96 1.55 -0.51; I 0.40 -4.72 -3.16; Si 0.77 -3.31 -1.24; H 2.21 -3.15 -1.05; H 0.00 -3.85 -0.11; I -1.28 0.55 -3.04"}], "lowest_complexes_found": [{"what": "an intermediate that of the reacting bonds has only the old Ir–F and the new Si–F", "enthalpy_over_the_free_reactants_at_298_K_kJ_mol": {"ωB97M-V": -113.7, "PW6B95-D3(BJ)": -94.0, "PBE0-D3(BJ)": -65.4, "r²SCAN-D4": -28.0, "range": "85.7 kJ/mol, 114% of their mean size", "signs": "agree"}, "entropy_at_298_K_J_mol_K": -126.3, "parting": ["Ir–F 2.12 Å, order 0.27", "Si–I 3.62 Å, order 0.07"], "forming": ["Ir–I 5.04 Å, order 0.00", "Si–F 1.68 Å, order 0.80"], "charge_on_the_first_reactants_atoms_e": -0.3, "spin_on_them": 2.0}]}], "rates": {"°C": [100, 200, 300, 400], "log10_rate_constant_cm3_per_molecule_and_s": {"ωB97M-V": [-9.7, -9.7, -9.6, -9.6], "PW6B95-D3(BJ)": [-9.7, -9.7, -9.7, -9.8], "PBE0-D3(BJ)": [-10.5, -11.1, -11.5, -11.8], "r²SCAN-D4": [-14.4, -14.2, -14.1, -14.0], "range": [4.7, 4.5, 4.5, 4.4]}, "ωB97M-V_log10_chance_per_collision": [0.0, 0.0, 0.0, 0.0], "ωB97M-V_limited_at_300_°C_by": "the reactants' meeting, so this is only a ceiling, and the need to line up can make the real rate far lower", "ωB97M-V_tunnelling_factor_at_the_highest_saddle": [1.0, 1.0, 1.0, 1.0]}, "doubts": ["An open 5d shell has strong spin–orbit coupling, which is left out, and can move these energies by tens of kJ/mol.", "Some of these results are doubtful; see the notes after them."], "notes_on_the_results": {"doubts": ["A stage of the quartet path has no saddle in DFT, and its rate takes that stage to be no bottleneck.", "Its highest saddle lies below the free reactants in electronic energy, where transition-state theory overstates the rate."]}, "run_times": ["search over shapes, conformers and spins, with the learned potential OrbMol-v2, 4 runs (5 to 7 atoms): 8 to 32 s each on 4 vCPUs (AMD EPYC, Intel Xeon).", "ωB97X-D3(BJ) relaxations and vibrations, and single points in four functionals, in PySCF, 2 runs (7 atoms): 3,245 to 5,299 s each on 16 vCPUs (AMD EPYC).", "ωB97X-D3(BJ) relaxations and vibrations, and single points in four functionals, in PySCF, 2 runs (5 atoms): 83 to 118 s each on 4 vCPUs (AMD EPYC, Intel Xeon).", "search for a reaction's path, with the learned potential OrbMol-v2, 2 runs (12 atoms): 190 to 256 s each on 16 vCPUs (AMD EPYC, Intel Xeon).", "ωB97X-D3(BJ) single points along a path, and a saddle search from its top, in PySCF (12 atoms): 8,274 s on 16 vCPUs (AMD EPYC).", "ωB97X-D3(BJ) saddle search and vibrations, and single points in four functionals, in PySCF (12 atoms): 7,621 s on 16 vCPUs (AMD EPYC).", "ωB97X-D3(BJ) relaxation of a complex, in PySCF, 2 runs (12 atoms): 2,310 to 2,677 s each on 16 vCPUs (AMD EPYC).", "ωB97X-D3(BJ) relaxation of a complex, its vibrations, and single points in four functionals, in PySCF (12 atoms): 3,417 s on 16 vCPUs (AMD EPYC).", "CCSD(T) in a triple-zeta basis, and MP2 in that and a quadruple-zeta one, in PySCF (7 atoms): 3,029 s on 16 vCPUs (AMD EPYC).", "CCSD(T) in a triple-zeta basis, and MP2 in that and a quadruple-zeta one, in PySCF (5 atoms): 122 s on 8 vCPUs (AMD EPYC).", "CCSD(T) in a triple-zeta basis, and MP2 in that and a quadruple-zeta one, in PySCF (7 atoms): 6,029 s on 32 vCPUs (Intel Xeon).", "CCSD(T) in a triple-zeta basis, and MP2 in that and a quadruple-zeta one, in PySCF (5 atoms): 98 s on 4 vCPUs (AMD EPYC)."]}